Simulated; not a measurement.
{"material": "P4/nmm BiOF(001) on P-4m2 AlInAs₂(001) [zincblende (100)]", "family": "junctions of semiconductors and insulators", "design": {"substrate": "AlInAs2", "film": "BiOF", "fit": 1}, "method": "One abrupt interface between two stoichiometric slabs in vacuum, at 0 K, with the film strained to the substrate. Indices are on the axes of each space group's standard setting. Each crystal was relaxed beforehand in r²SCAN+rVV10 in VASP. The learned potential PET-MAD ranked its faces and endings, and with D3 chose the arrangement, and but for magnetic metals and some other magnets set the film's thinning and inner displacements and each slab's far face, which DFT holds as they are. r²SCAN+rVV10 in our DFT code (PAW, 480 eV, dipole correction) relaxed up to 6 Å on each side of the interface, and the same atoms of each slab alone, for up to three pairs of endings. The values are those of the pair with the highest work of separation less the cost of its two cuts, which is the potential's less what the bare slabs gain in DFT. Band edges are those of the unstrained bulk crystals in HSE06, plus any spin–orbit shift, lined up by the atoms' potentials in each slab's middle, and followed to the interface along any field there. The spin–orbit shifts of BiOF are HSE06's own, on that build. They're how far the whole zone's edges move, against the mean potential, when the coupling is turned on. The spin–orbit shifts of AlInAs₂ are from r²SCAN in VASP.", "check_against_measurements": {"summary": "The valence offsets were compared with published measurements on 103 pairs, whatever face was measured, and the conduction offsets on 40, many of them derived from measured gaps. They were 0.91 and 0.93 eV off (root mean square). Half of the valence offsets were within 0.38 eV, but 19 missed by over 1 eV, and the worst by 3.9 eV. Sorted afterwards, those with a face that is said to be made neutral by a partly filled plane, or with a warning of a field, did no better than predicting no change, and those with a gap of over 6 eV were about 1.2 eV off. The work and the dipole are unchecked. About a fifth of the library was added after this comparison: most of its magnets, ordered alloys and semimetals, every crystal of over 24 atoms, and those with Pr, Nd or a noble gas.", "properties": {"valence offset": {"bar": "missed, with a mean error in a change of 0.92 eV, against a bar of 0.35 and 1.76 for predicting no change", "least_change_taken_as_resolved": "0.95 eV"}, "conduction offset": {"bar": "missed, with a mean error in a change of 0.70 eV, against a bar of 0.35 and 1.42 for predicting no change", "least_change_taken_as_resolved": "0.95 eV"}}}, "warnings": ["Under this face, AlInAs₂'s ordered cell has planes with unlike shares of In and Al, where a random alloy's are alike. So its bare levels and the values belong to this ordering and ending, and needn't be the alloy's.", "AlInAs₂ is a small ordered cell, which stands for a crystal whose mixed atoms are usually disordered. Its gap and band edges may differ from a random one's by a few tenths of an eV.", "Nothing tests how far the two crystals would react in time, or whether this interface could be grown. Other faces, endings or oxygen contents can give very different values."], "caution": "Some of these results are doubtful; see the notes after them.", "substrate": {"formula": "AlInAs2", "space_group": "P-4m2", "lattice_lengths_A": [4.14, 4.14, 5.898], "face": "(001)", "cells_in_the_ending": 2, "outer_planes_before_relaxing": "In, As₂ at 1.6 Å, Al₂ at 2.9 Å", "on_the_relaxed_bare_face": "each element's outermost atom lies at a depth of 0.0 Å for In, 0.3 Å for As and 1.7 Å for Al", "hse06_gap_eV": 1.4, "r2scan_rvv10_gap_without_spin_orbit_coupling_eV": 1.22, "spin_orbit_coupling_included": true, "bare_ionisation_energy_eV": 4.91, "bare_electron_affinity_eV": 3.51}, "film": {"formula": "BiOF", "space_group": "P4/nmm", "lattice_lengths_A": [3.729, 3.729, 6.179], "face": "(001)", "cells_in_the_ending": 1, "outer_planes_before_relaxing": "F, Bi at 0.8 Å, O₂ at 2.1 Å", "on_the_relaxed_bare_face": "each element's outermost atom lies at a depth of 0.0 Å for F, 0.8 Å for Bi and 2.1 Å for O", "note": "The lattice lengths are the unstrained crystal's, and the bare levels the strained film's.", "hse06_gap_eV": 4.09, "r2scan_rvv10_gap_without_spin_orbit_coupling_eV": 3.78, "spin_orbit_coupling_included": true, "bare_ionisation_energy_eV": 7.5, "bare_electron_affinity_eV": 3.41}, "fit": "5 cells of BiOF(001) on 4 of AlInAs₂(001), with [2-10] along [010], in 68.6 Å² and 154 atoms; the film is strained by −0.7% and −0.7% in the plane and +1.1% along its normal", "values": {"valence_offset_eV": -3.26, "conduction_offset_eV": -0.57, "work_of_separation_J_per_m2": 0.45, "shortest_distance_across_A": 2.31, "interface_dipole_eV": -0.67, "alignment": "staggered (type II), with the lower conduction edge in BiOF and the higher valence edge in AlInAs₂"}, "standard_errors": {}, "definitions": {"valence_offset_eV": "The film's valence edge less the substrate's.", "conduction_offset_eV": "The film's conduction edge less the substrate's.", "work_of_separation_J_per_m2": "The energy to part the interface into two relaxed slabs, with the film still strained.", "shortest_distance_across_A": "The shortest distance between an atom of the substrate and one of the film.", "interface_dipole_eV": "How far joining raises the film's levels against the substrate's, from where a common vacuum level puts them."}, "search": ["the learned potential PET-MAD, with D3's dispersion, relaxed 32 placings, and has a work of separation of 0.48 J/m² for this one", "AlInAs₂(001) is made neutral by a partly filled outer plane, and ends, before relaxing and in 2 cells of its face, in In, As₂ at 1.6 Å, Al₂ at 2.9 Å", "BiOF ends, before relaxing and in one cell of its face, in F, Bi at 0.8 Å, O₂ at 2.1 Å", "AlInAs₂'s indices are on its ordered cell's axes, and its (001) is the (100) face of its parent zincblende"], "other_endings": [], "bonding": "shortest distance across 2.31 Å (F–In, the film's atom first); contacts within 1.17 times their covalent radii and 0.7 Å of both atoms' shortest: F–In 1.5 per nm² at 2.31 Å", "structure": {"cell_A": [[0.0, 8.28, 0.0], [-8.28, 0.0, 0.0], [0.0, 0.0, 53.76]], "symbols": "In As As Al Al As As In In As As Al Al As As In In As As Al Al As As In In As As Al Al As As In In As As Al Al As As In In As As Al Al As As In In As As Al Al As As In In As As Al Al As As In F Bi O O Bi F F Bi O O Bi F F Bi O O Bi F F Bi O O Bi F F Bi O O Bi F F Bi O O Bi F F Bi O O Bi F F Bi O O Bi F F Bi O O Bi F F Bi O O Bi F F Bi O O Bi F F Bi O O Bi F F Bi O O Bi F F Bi O O Bi F F Bi O O Bi F", "substrate_atoms": 64, "positions_from_the_learned_potential_A": [[-0.0, 0.01, 6.74], [-8.28, 5.82, 6.94], [-0.0, 2.47, 6.94], [-6.21, 2.07, 8.37], [-6.21, 6.21, 8.37], [-6.19, 4.14, 9.74], [-2.09, 4.14, 9.75], [0.0, 0.0, 11.34], [0.0, 4.14, 11.34], [0.0, 6.21, 12.94], [0.0, 2.07, 12.94], [-6.21, 2.07, 14.29], [-6.21, 6.21, 14.29], [-6.21, 4.14, 15.64], [-2.07, 4.14, 15.64], [0.0, 0.0, 17.24], [0.0, 4.14, 17.24], [0.0, 6.21, 18.84], [0.0, 2.07, 18.84], [-6.21, 2.07, 20.19], [-6.21, 6.21, 20.19], [-6.21, 4.14, 21.54], [-2.07, 4.14, 21.54], [0.0, 0.0, 23.14], [0.0, 4.14, 23.14], [-0.01, 6.19, 24.75], [-8.27, 2.09, 24.71], [-6.2, 2.1, 26.06], [-6.23, 6.23, 26.15], [-5.88, 4.13, 27.5], [-2.51, 4.09, 27.48], [-0.06, 3.79, 27.99], [-4.14, 4.15, 6.74], [-4.14, 1.68, 6.94], [-4.14, 6.61, 6.94], [-2.07, 6.21, 8.37], [-2.07, 2.07, 8.37], [-2.05, 8.28, 9.74], [-6.23, 8.28, 9.75], [-4.14, 4.14, 11.34], [-4.14, 0.0, 11.34], [-4.14, 2.07, 12.94], [-4.14, 6.21, 12.94], [-2.07, 6.21, 14.29], [-2.07, 2.07, 14.29], [-2.07, 0.0, 15.64], [-6.21, 0.0, 15.64], [-4.14, 4.14, 17.24], [-4.14, 0.0, 17.24], [-4.14, 2.07, 18.84], [-4.14, 6.21, 18.84], [-2.07, 6.21, 20.19], [-2.07, 2.07, 20.19], [-2.07, 0.0, 21.54], [-6.21, 0.0, 21.54], [-4.14, 4.14, 23.14], [-4.14, 0.0, 23.14], [-4.13, 2.05, 24.71], [-4.16, 6.23, 24.75], [-2.08, 6.19, 26.12], [-2.06, 2.06, 26.06], [-1.64, 8.28, 27.48], [-6.55, 0.08, 27.5], [-4.09, 0.27, 27.97], [-4.43, 6.95, 47.02], [-3.84, 0.95, 46.2], [-5.42, 0.19, 44.89], [-2.93, 7.65, 44.88], [-4.61, 6.81, 43.59], [-3.71, 1.04, 42.72], [-4.57, 6.82, 40.81], [-3.74, 1.03, 39.96], [-5.4, 0.2, 38.65], [-2.91, 7.65, 38.65], [-4.57, 6.82, 37.34], [-3.74, 1.02, 36.49], [-4.52, 6.86, 34.54], [-3.69, 1.03, 33.68], [-5.4, 0.2, 32.38], [-2.92, 7.64, 32.38], [-4.61, 6.73, 31.16], [-3.89, 1.11, 30.04], [-1.12, 0.33, 47.02], [-0.53, 2.61, 46.2], [-2.11, 1.85, 44.89], [-7.9, 1.02, 44.88], [-1.3, 0.19, 43.59], [-0.4, 2.7, 42.72], [-1.26, 0.19, 40.81], [-0.43, 2.68, 39.96], [-2.09, 1.85, 38.65], [-7.88, 1.03, 38.65], [-1.26, 0.2, 37.34], [-0.43, 2.68, 36.49], [-1.33, 0.26, 34.53], [-0.5, 2.67, 33.69], [-2.09, 1.86, 32.32], [-7.88, 1.04, 32.38], [-1.21, 0.08, 31.03], [-0.23, 2.77, 30.0], [-2.77, 3.64, 47.02], [-2.18, 5.92, 46.2], [-3.77, 5.16, 44.89], [-1.28, 4.33, 44.88], [-2.96, 3.5, 43.59], [-2.05, 6.01, 42.72], [-2.92, 3.51, 40.81], [-2.08, 5.99, 39.96], [-3.74, 5.16, 38.65], [-1.26, 4.34, 38.65], [-2.92, 3.51, 37.34], [-2.09, 5.99, 36.49], [-2.87, 3.44, 34.53], [-2.13, 6.02, 33.74], [-3.73, 5.17, 32.46], [-1.26, 4.35, 32.42], [-2.97, 3.55, 31.09], [-1.93, 6.11, 30.37], [-7.74, 5.3, 47.02], [-7.15, 7.58, 46.2], [-0.46, 6.82, 44.89], [-6.24, 5.99, 44.88], [-7.92, 5.15, 43.59], [-7.02, 7.66, 42.72], [-7.89, 5.16, 40.81], [-7.05, 7.65, 39.96], [-0.43, 6.82, 38.65], [-6.23, 5.99, 38.65], [-7.88, 5.17, 37.34], [-7.05, 7.65, 36.49], [-7.74, 5.05, 34.56], [-7.02, 7.72, 33.72], [-0.43, 6.83, 32.51], [-6.22, 6.01, 32.49], [-7.89, 5.24, 31.18], [-7.27, 7.5, 30.43], [-6.08, 1.98, 47.02], [-5.49, 4.27, 46.2], [-7.08, 3.5, 44.89], [-4.59, 2.68, 44.88], [-6.27, 1.84, 43.59], [-5.36, 4.35, 42.72], [-6.23, 1.85, 40.81], [-5.4, 4.34, 39.96], [-7.05, 3.51, 38.65], [-4.57, 2.68, 38.65], [-6.23, 1.85, 37.34], [-5.4, 4.34, 36.49], [-6.2, 1.91, 34.53], [-5.47, 4.28, 33.77], [-7.06, 3.5, 32.41], [-4.58, 2.67, 32.38], [-6.24, 1.87, 31.1], [-5.23, 4.46, 30.48]], "relaxed_positions_A": [[-0.0, 0.01, 6.74], [-8.28, 5.82, 6.94], [-0.0, 2.47, 6.94], [-6.21, 2.07, 8.37], [-6.21, 6.21, 8.37], [-6.19, 4.14, 9.74], [-2.09, 4.14, 9.75], [0.0, 0.0, 11.34], [0.0, 4.14, 11.34], [0.0, 6.21, 12.94], [0.0, 2.07, 12.94], [-6.21, 2.07, 14.29], [-6.21, 6.21, 14.29], [-6.21, 4.14, 15.64], [-2.07, 4.14, 15.64], [0.0, 0.0, 17.24], [0.0, 4.14, 17.24], [0.0, 6.21, 18.84], [0.0, 2.07, 18.84], [-6.21, 2.07, 20.19], [-6.21, 6.21, 20.19], [-6.21, 4.14, 21.54], [-2.07, 4.14, 21.54], [0.0, 0.0, 23.14], [0.0, 4.14, 23.14], [-0.01, 6.19, 24.75], [-8.29, 2.08, 24.72], [-6.21, 2.07, 26.06], [-6.23, 6.21, 26.14], [-5.87, 4.1, 27.53], [-2.5, 4.1, 27.54], [-0.05, 3.8, 28.01], [-4.14, 4.15, 6.74], [-4.14, 1.68, 6.94], [-4.14, 6.61, 6.94], [-2.07, 6.21, 8.37], [-2.07, 2.07, 8.37], [-2.05, 8.28, 9.74], [-6.23, 8.28, 9.75], [-4.14, 4.14, 11.34], [-4.14, 0.0, 11.34], [-4.14, 2.07, 12.94], [-4.14, 6.21, 12.94], [-2.07, 6.21, 14.29], [-2.07, 2.07, 14.29], [-2.07, 0.0, 15.64], [-6.21, 0.0, 15.64], [-4.14, 4.14, 17.24], [-4.14, 0.0, 17.24], [-4.14, 2.07, 18.84], [-4.14, 6.21, 18.84], [-2.07, 6.21, 20.19], [-2.07, 2.07, 20.19], [-2.07, 0.0, 21.54], [-6.21, 0.0, 21.54], [-4.14, 4.14, 23.14], [-4.14, 0.0, 23.14], [-4.13, 2.05, 24.71], [-4.15, 6.23, 24.76], [-2.08, 6.19, 26.14], [-2.07, 2.06, 26.08], [-1.64, 8.29, 27.54], [-6.56, 0.05, 27.54], [-4.1, 0.28, 28.01], [-4.42, 6.97, 47.01], [-3.83, 0.97, 46.19], [-5.41, 0.21, 44.88], [-2.92, 7.66, 44.88], [-4.6, 6.83, 43.58], [-3.7, 1.06, 42.71], [-4.56, 6.84, 40.8], [-3.73, 1.05, 39.95], [-5.39, 0.22, 38.65], [-2.9, 7.67, 38.65], [-4.56, 6.84, 37.34], [-3.73, 1.04, 36.48], [-4.54, 6.9, 34.58], [-3.68, 1.06, 33.69], [-5.38, 0.24, 32.39], [-2.9, 7.68, 32.39], [-4.58, 6.78, 31.18], [-3.86, 1.17, 30.12], [-1.11, 0.35, 47.01], [-0.52, 2.63, 46.19], [-2.1, 1.87, 44.88], [-7.89, 1.04, 44.88], [-1.29, 0.21, 43.58], [-0.39, 2.72, 42.71], [-1.25, 0.21, 40.8], [-0.42, 2.7, 39.95], [-2.08, 1.87, 38.65], [-7.87, 1.04, 38.65], [-1.25, 0.22, 37.34], [-0.42, 2.7, 36.48], [-1.27, 0.26, 34.57], [-0.46, 2.71, 33.69], [-2.08, 1.89, 32.34], [-7.86, 1.08, 32.39], [-1.2, 0.14, 31.06], [-0.25, 2.78, 30.1], [-2.76, 3.66, 47.01], [-2.17, 5.94, 46.19], [-3.76, 5.18, 44.88], [-1.27, 4.35, 44.88], [-2.95, 3.52, 43.58], [-2.04, 6.03, 42.71], [-2.91, 3.53, 40.8], [-2.07, 6.01, 39.95], [-3.73, 5.18, 38.65], [-1.25, 4.36, 38.65], [-2.9, 3.53, 37.34], [-2.07, 6.01, 36.48], [-2.89, 3.52, 34.57], [-2.08, 6.03, 33.75], [-3.72, 5.2, 32.47], [-1.24, 4.38, 32.42], [-2.94, 3.58, 31.09], [-1.93, 6.12, 30.4], [-7.73, 5.31, 47.01], [-7.14, 7.6, 46.19], [-0.45, 6.84, 44.88], [-6.23, 6.01, 44.88], [-7.91, 5.17, 43.58], [-7.01, 7.68, 42.71], [-7.88, 5.18, 40.8], [-7.04, 7.67, 39.95], [-0.42, 6.84, 38.65], [-6.22, 6.01, 38.65], [-7.87, 5.18, 37.34], [-7.04, 7.67, 36.48], [-7.83, 5.16, 34.59], [-7.01, 7.75, 33.74], [-0.41, 6.86, 32.5], [-6.2, 6.04, 32.5], [-7.86, 5.27, 31.18], [-7.21, 7.53, 30.47], [-6.07, 2.0, 47.01], [-5.48, 4.29, 46.19], [-7.07, 3.52, 44.88], [-4.58, 2.7, 44.88], [-6.26, 1.86, 43.58], [-5.35, 4.37, 42.71], [-6.22, 1.87, 40.8], [-5.39, 4.36, 39.95], [-7.04, 3.53, 38.65], [-4.56, 2.7, 38.65], [-6.22, 1.87, 37.34], [-5.39, 4.36, 36.48], [-6.19, 1.9, 34.57], [-5.41, 4.32, 33.75], [-7.04, 3.54, 32.43], [-4.56, 2.71, 32.4], [-6.22, 1.91, 31.11], [-5.26, 4.47, 30.52]], "largest_force_eV_per_A": 0.067}, "notes_on_the_results": {"warnings": ["AlInAs₂'s bare levels, and so the dipole, are those of its partly filled plane, and may be far from a real surface's. So may the line-up, where the crystals hardly bond.", "The comparison with measurements had no search of the whole zone, and took every spin–orbit shift from r²SCAN, so it doesn't test how the edges of BiOF are found here."]}, "run_times": ["structure search with the learned potential PET-MAD and D3 (154 atoms): 630 s on 16 vCPUs (AMD EPYC).", "r²SCAN+rVV10 potentials and edges of a bulk crystal in our DFT code, 2 runs (4 to 6 atoms): 4 s each on 16 vCPUs (AMD EPYC).", "HSE06 band edges of a bulk crystal in our DFT code, 2 runs (4 to 6 atoms): 6 to 7 s each on 16 vCPUs (AMD EPYC).", "r²SCAN+rVV10 relaxation of a slab in our DFT code, 3 runs (64 to 154 atoms): 57 to 889 s each on 16 vCPUs (Intel Xeon).", "r²SCAN+rVV10 single point of a slab in our DFT code, 3 runs (64 to 154 atoms): 76 to 699 s each on 16 vCPUs (AMD EPYC, Intel Xeon).", "HSE06 band edges of AlInAs₂, at listed points and over the zone, in our DFT code (4 atoms): 10 s on 16 vCPUs (AMD EPYC).", "HSE06 band edges of BiOF, at listed points and over the zone, in our DFT code (6 atoms): 12 s on 16 vCPUs (AMD EPYC).", "HSE06 band edges of BiOF over the zone, without and with spin–orbit coupling, each started from r²SCAN, in our DFT code (6 atoms): 38 s on 16 vCPUs (Intel Xeon)."]}